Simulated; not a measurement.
{"property": "segregation of a dopant, solute or vacancy to a planar fault", "host": "SiC", "host_structure": "4H", "fault": "stacking fault (4,1) on (0 0 0 1)", "guest": "N on a site of Si, at a charge of +1", "series": ["Guests on sites of Si at the stacking fault (4,1) on (0 0 0 1) in 4H-SiC"], "definition": "A segregation energy is that of the cell with the guest at a site, less that with it at the reference, 9.8 Å from the fault's middle. A negative one means that the fault binds the guest. The fault's numbers are Zhdanov's, counted towards the Si face. The cell has a uniform background of opposite charge, and no free carriers. The record is for this charge alone, which needn't be the stable one. The fault is polar: in r²SCAN an electron's potential energy steps by −0.068 eV across it, as the height rises towards the cation face. So a positive guest lies 0.068 eV higher anywhere above the fault, until free carriers screen the step. Its energies are shifted to count from the crystal on the other side, with the repeated cell's own field taken out. Every method takes r²SCAN's step, so they agree more than they otherwise would. The perfect crystal has two unlike sites, and the reference is the lower, which is cubic. Far from the fault the hexagonal one lies 0.064 eV higher in r²SCAN, and that much of such a site's energy isn't the fault's doing.", "method": "r²SCAN in VASP 6.6.1, with plane waves and PAW, in a fixed periodic cell of 216 sites, in which the faults lie 23 Å apart and the guest 10.7 Å from its images. The learned potential PET-MAD, which knows no charge, relaxed 24 starts, with the guest or its neighbours pushed off each site. r²SCAN relaxed every atom, from each ideal site, shaken and without symmetry. It took the PAW files C, Si and N, and our own optimiser moved the atoms. Any Bader charges are critic2's, on VASP's grid, and any moments are within the PAW spheres. The plane waves had a cutoff of 500 eV, with Gaussian smearing of 0.01 eV, and energies are taken to zero width. The k-mesh was 2×2×1, shifted off Γ. Each final structure was run with and without spin, unless it had closed shells and a gap of over 0.4 eV, and the lower state kept. HSE06 and PBEsol repeated the main sites as single points on r²SCAN's structures, at 500 and 500 eV. The structures were scaled by 1.001 for PBEsol, which brings the pure host to that functional's own volume. HSE06 began from r²SCAN's spin, at the one k-point (¼, ¼, ¼) and with a coarser grid for the orbitals, and its energies add r²SCAN's change from those to its own mesh and grid. There is no spin–orbit coupling, and no vibration or temperature. Neighbours are listed out to 2.30 Å, or to 1.22 times the nearest one's distance if that is more. The clean fault's and the perfect crystal's values are from smaller cells, with their own meshes and cutoffs. VASP's warning BRMIX is harmless where it comes from starting a charged cell with neutral atoms' densities.", "known_errors": "No segregation energy has been checked against a measurement. Wider or longer cells moved ten guests' energies by 0.003 eV (3%) on average, and at most by 0.019. A search with about three times the starts, and harder shakes, changed one of 32 cases drawn at random by over 0.01 eV: an interstitial H, by 0.08. None of those guests had a lone pair. Any checks and tests that are quoted were made in another program, our DFT code, on like cells. On 33 cases in semiconductors, the two programs' segregation energies differed on average by 0.005 eV (2%) in r²SCAN and 0.004 (2%) in HSE06, and at most by 0.04 of 1.5 eV.", "segregation_energy_on_the_site_nearest_the_fault's_middle_eV": {"r2SCAN": 0.121, "HSE06": 0.13, "PBEsol": 0.126}, "agreement": "The methods agree on the sign. They span 0.009, or 7% of their mean size.", "lowest_site_near_the_fault": {"height_ang": -4.72, "segregation_energy_eV": {"r2SCAN": -0.018, "HSE06": -0.019, "PBEsol": -0.02}}, "sites": [{"height_ang": 0.31, "segregation_energy_eV": {"r2SCAN": 0.121, "HSE06": 0.13, "PBEsol": 0.126}, "r2SCAN": {"without_the_guest": {"stacking": "cubic", "neighbours_ang": "3 C at 1.883, 1 C at 1.888"}, "neighbours_ang": "4 C at 1.687", "move_off_the_site_ang": 0.0, "bader_charge_e": -0.6, "gap_on_a_mesh_that_misses_the_band_edges_eV": 2.0}}, {"height_ang": -2.21, "segregation_energy_eV": {"r2SCAN": 0.052, "HSE06": 0.057, "PBEsol": 0.059}, "r2SCAN": {"without_the_guest": {"stacking": "cubic", "neighbours_ang": "3 C at 1.883, 1 C at 1.888"}, "neighbours_ang": "2 C at 1.685, 2 C at 1.689", "move_off_the_site_ang": 0.0, "bader_charge_e": -0.6, "gap_on_a_mesh_that_misses_the_band_edges_eV": 2.03}}, {"height_ang": 2.82, "segregation_energy_eV": {"r2SCAN": 0.197}, "r2SCAN": {"without_the_guest": {"stacking": "hexagonal", "neighbours_ang": "3 C at 1.885, 1 C at 1.893"}, "neighbours_ang": "3 C at 1.682, 1 C at 1.718", "move_off_the_site_ang": 0.01, "bader_charge_e": -0.6, "gap_on_a_mesh_that_misses_the_band_edges_eV": 1.97}}, {"height_ang": -4.72, "segregation_energy_eV": {"r2SCAN": -0.018, "HSE06": -0.019, "PBEsol": -0.02}, "r2SCAN": {"without_the_guest": {"stacking": "cubic", "neighbours_ang": "3 C at 1.882, 1 C at 1.888"}, "neighbours_ang": "3 C at 1.679, 1 C at 1.685", "move_off_the_site_ang": 0.0, "bader_charge_e": -0.6, "gap_on_a_mesh_that_misses_the_band_edges_eV": 2.06}}, {"height_ang": -9.76, "role": "the reference", "stands_at_eV": 0.0, "r2SCAN": {"without_the_guest": {"stacking": "cubic", "neighbours_ang": "3 C at 1.882, 1 C at 1.887"}, "neighbours_ang": "3 C at 1.678, 1 C at 1.686", "move_off_the_site_ang": 0.0, "bader_charge_e": -0.6, "gap_on_a_mesh_that_misses_the_band_edges_eV": 2.08}}, {"height_ang": 10.38, "segregation_energy_eV": {"r2SCAN": 0.132}, "r2SCAN": {"without_the_guest": {"stacking": "hexagonal", "neighbours_ang": "3 C at 1.885, 1 C at 1.893"}, "neighbours_ang": "3 C at 1.682, 1 C at 1.718", "move_off_the_site_ang": 0.02, "bader_charge_e": -0.6, "gap_on_a_mesh_that_misses_the_band_edges_eV": 2.1}}], "clean_fault_r2SCAN": {"energy_mJ_per_m2": 15.2, "expansion_along_the_normal_ang": -0.001, "volume_for_each_site_ang3": 10.31}, "perfect_crystal_r2SCAN": {"space_group": "P6_3mc (186)", "unstrained_cell_to_which_the_indices_refer": {"a_ang": 3.076, "b_ang": 3.076, "c_ang": 10.071, "alpha": 90.0, "beta": 90.0, "gamma": 120.0}, "bulk_modulus_at_fixed_shape_and_sites_GPa": 228, "unstrained_gap_on_its_own_denser_mesh_eV": 2.61}, "structures_r2SCAN": {"about": "The atoms are those nearest the guest, in Å from it, with z along the fault's normal.", "cell_ang": [[9.228, -5.328, 0.0], [0.0, 10.655, 0.0], [0.0, 0.0, 22.658]], "at_a_height_of_0.31_ang": ["N 0.000 0.000 0.000", "C 0.001 0.000 1.685", "C -1.376 -0.794 -0.564", "C 0.000 1.592 -0.564", "C 1.379 -0.796 -0.564", "Si -1.494 -2.650 0.015", "Si -3.042 0.031 0.016", "Si 1.544 0.891 2.468", "Si 1.548 2.620 0.016", "Si 3.044 0.031 0.015", "Si 0.001 -1.781 2.468", "Si 1.496 -2.651 0.015", "Si -1.542 0.891 2.468", "Si -1.547 2.621 0.016", "Si -1.496 -0.864 -2.508", "Si 0.000 1.729 -2.509", "Si 1.498 -0.864 -2.509"], "at_the_reference": ["N 0.000 0.000 0.000", "C -1.369 0.791 -0.562", "C 0.001 -1.581 -0.562", "C 1.371 0.791 -0.562", "C 0.000 0.000 1.686", "Si -1.548 -2.619 0.017", "Si 1.549 -2.618 0.017", "Si -3.042 -0.031 0.017", "Si -1.493 2.651 0.017", "Si 1.494 2.650 0.017", "Si 3.043 -0.031 0.017", "Si -1.542 -0.890 2.469", "Si 0.000 1.782 2.470", "Si 1.543 -0.890 2.470", "Si -1.501 0.867 -2.513", "Si 0.001 -1.734 -2.512", "Si 1.503 0.867 -2.513", "C 0.001 0.000 -3.176"]}, "run_times": ["r²SCAN relaxation of the perfect crystal, in VASP (8 atoms): 614 s on 16 vCPUs (AMD EPYC).", "r²SCAN relaxation of a fault, with single points of it and of the perfect crystal, in VASP, 2 runs (18 to 42 atoms): 239 to 619 s each on 32 vCPUs (AMD EPYC, Intel Xeon).", "a search of a guest's sites and forms on the learned potential PET-MAD (216 atoms): 134 s on 16 vCPUs (AMD EPYC).", "r²SCAN runs of the wide cell without a guest, in VASP, 2 runs (216 atoms): 442 to 3,154 s each on 32 vCPUs (AMD EPYC).", "r²SCAN relaxation and single point of a guest at one site, in VASP, 6 runs (216 atoms): 2,190 to 2,982 s each on 32 vCPUs (AMD EPYC, Intel Xeon).", "HSE06 single points on r²SCAN's structures, in VASP, 4 runs (216 atoms): 1,037 to 1,255 s each on 32 vCPUs (AMD EPYC, Intel Xeon).", "PBEsol search for the perfect crystal's volume, in VASP (8 atoms): 41 s on 16 vCPUs (AMD EPYC).", "PBEsol single points on r²SCAN's structures, in VASP, 4 runs (216 atoms): 200 to 384 s each on 32 vCPUs (AMD EPYC, Intel Xeon)."]}